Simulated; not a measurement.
{"material": "Fm-3m CeO₂(110) on Immm LiC(101)", "family": "junctions of semiconductors and insulators", "design": {"substrate": "LiC", "film": "CeO2", "fit": 1}, "method": "One abrupt interface between two stoichiometric slabs in vacuum, at 0 K, with the film strained to the substrate. Indices are on the axes of each space group's standard setting. Each crystal was relaxed beforehand in r²SCAN+rVV10 in VASP. The learned potential PET-MAD ranked its faces and endings, and with D3 chose the arrangement, and but for magnetic metals and some other magnets set the film's thinning and inner displacements and each slab's far face, which DFT holds as they are. r²SCAN+rVV10 in our DFT code (PAW, 480 eV, dipole correction) relaxed up to 6 Å on each side of the interface, and the same atoms of each slab alone, for up to three pairs of endings. The values are those of the pair with the highest work of separation less the cost of its two cuts, which is the potential's less what the bare slabs gain in DFT. Band edges are those of the unstrained bulk crystals in HSE06, plus any spin–orbit shift from r²SCAN in VASP, lined up by the atoms' potentials in each slab's middle, and followed to the interface along any field there.", "check_against_measurements": {"summary": "The valence offsets were compared with published measurements on 103 pairs, whatever face was measured, and the conduction offsets on 40, many of them derived from measured gaps. They were 0.91 and 0.93 eV off (root mean square). Half of the valence offsets were within 0.38 eV, but 19 missed by over 1 eV, and the worst by 3.9 eV. Sorted afterwards, those with a face that is said to be made neutral by a partly filled plane, or with a warning of a field, did no better than predicting no change, and those with a gap of over 6 eV were about 1.2 eV off. The work and the dipole are unchecked. About a fifth of the library was added after this comparison: most of its magnets, ordered alloys and semimetals, every crystal of over 24 atoms, and those with Pr, Nd or a noble gas.", "properties": {"valence offset": {"bar": "missed, with a mean error in a change of 0.92 eV, against a bar of 0.35 and 1.76 for predicting no change", "least_change_taken_as_resolved": "0.95 eV"}, "conduction offset": {"bar": "missed, with a mean error in a change of 0.70 eV, against a bar of 0.35 and 1.42 for predicting no change", "least_change_taken_as_resolved": "0.95 eV"}}}, "known_limit": "Our DFT code often warns that a k-mesh, which is shifted off Γ, lacks the crystal's symmetry. For 107 bulk crystals with that warning, the HSE06 gaps were within 0.1 eV of VASP's. Its effect on the slabs is untested.", "warnings": ["Nothing tests how far the two crystals would react in time, or whether this interface could be grown. Other faces, endings or oxygen contents can give very different values."], "caution": "Some of these results are doubtful; see the notes after them.", "substrate": {"formula": "LiC", "space_group": "Immm", "lattice_lengths_A": [3.582, 4.812, 5.329], "face": "(101)", "cells_in_the_ending": 1, "outer_planes_before_relaxing": "Li, C₂ at 0.7 Å, Li at 1.4 Å, Li at 3.0 Å", "on_the_relaxed_bare_face": "each element's outermost atom lies at a depth of 0.0 Å for Li and 0.5 Å for C", "hse06_gap_eV": 4.64, "r2scan_rvv10_gap_without_spin_orbit_coupling_eV": 3.68, "spin_orbit_coupling_included": false, "bare_ionisation_energy_eV": 6.39, "bare_electron_affinity_eV": 1.75}, "film": {"formula": "CeO2", "space_group": "Fm-3m", "lattice_lengths_A": [5.422, 5.422, 5.422], "face": "(110)", "cells_in_the_ending": 1, "outer_planes_before_relaxing": "CeO₂, CeO₂ at 1.9 Å", "on_the_relaxed_bare_face": "each element's outermost atom lies at a depth of 0.0 Å for O and 0.1 Å for Ce", "note": "The lattice lengths are the unstrained crystal's, and the bare levels the strained film's.", "hse06_gap_eV": 3.48, "r2scan_rvv10_gap_without_spin_orbit_coupling_eV": 2.23, "spin_orbit_coupling_included": true, "bare_ionisation_energy_eV": 6.04, "bare_electron_affinity_eV": 2.57}, "fit": "3 cells of CeO₂(110) on 4 of LiC(101), with [1-1-2] along [10-1], in 61.8 Å² and 202 atoms; the film is strained by +2.5% and −3.3% in the plane and +0.4% along its normal", "values": {"valence_offset_eV": -0.36, "conduction_offset_eV": -1.52, "work_of_separation_J_per_m2": 1.09, "shortest_distance_across_A": 1.9, "interface_dipole_eV": -0.7, "alignment": "staggered (type II), with the lower conduction edge in CeO₂ and the higher valence edge in LiC"}, "standard_errors": {}, "definitions": {"valence_offset_eV": "The film's valence edge less the substrate's.", "conduction_offset_eV": "The film's conduction edge less the substrate's.", "work_of_separation_J_per_m2": "The energy to part the interface into two relaxed slabs, with the film still strained.", "shortest_distance_across_A": "The shortest distance between an atom of the substrate and one of the film.", "interface_dipole_eV": "How far joining raises the film's levels against the substrate's, from where a common vacuum level puts them."}, "search": ["the learned potential PET-MAD, with D3's dispersion, relaxed 32 placings, and has a work of separation of 1.24 J/m² for this one", "LiC ends, before relaxing and in one cell of its face, in Li, C₂ at 0.7 Å, Li at 1.4 Å, Li at 3.0 Å", "CeO₂ ends, before relaxing and in one cell of its face, in CeO₂, CeO₂ at 1.9 Å"], "other_endings": [], "bonding": "shortest distance across 1.90 Å (O–Li, the film's atom first); contacts within 1.17 times their covalent radii and 0.7 Å of both atoms' shortest: O–Li 9.7 per nm² at 1.90–2.05 Å, Ce–C 9.7 per nm² at 2.75–3.27 Å, Ce–Li 1.6 per nm² at 3.58 Å", "structure": {"cell_A": [[-5.138, 3.851, 0.0], [-5.772, -7.701, 0.0], [0.0, 0.0, 51.84]], "symbols": "Li C C Li Li C C Li Li C C Li Li C C Li Li C C Li Li C C Li Li C C Li Li C C Li Li C C Li Li C C Li Li C C Li Li C C Li Li C C Li Li C C Li Li C C Li Li C C Li Li C C Li Li C C Li Li C C Li Li C C Li Li C C Li Li C C Li Li C C Li Li C C Li Li C C Li Li C C Li Li C C Li Li C C Li Ce O O Ce O O Ce O O Ce O O Ce O O Ce O O Ce O O Ce O O Ce O O Ce O O Ce O O Ce O O Ce O O Ce O O Ce O O Ce O O Ce O O Ce O O Ce O O Ce O O Ce O O Ce O O Ce O O Ce O O Ce O O Ce O O Ce O O Ce O O Ce O O Ce O O", "substrate_atoms": 112, "positions_from_the_learned_potential_A": [[-6.42, -1.2, 6.82], [-5.12, -2.95, 7.34], [-4.37, -1.95, 7.34], [-3.05, -3.72, 8.05], [-4.89, -2.35, 9.6], [-4.68, -0.28, 10.33], [-6.81, -3.13, 10.32], [-6.59, -1.07, 11.03], [-3.3, -3.54, 12.58], [-7.09, -1.48, 13.29], [-6.34, -0.48, 13.29], [-4.99, -2.27, 14.0], [-6.84, -0.89, 15.55], [-5.49, -2.68, 16.26], [-4.74, -1.68, 16.26], [-3.39, -3.47, 16.97], [-5.24, -2.09, 18.52], [-5.02, -0.03, 19.23], [-7.15, -2.88, 19.23], [-6.93, -0.82, 19.94], [-3.67, -3.27, 21.52], [-7.43, -1.21, 22.18], [-6.71, -0.19, 22.2], [-5.41, -2.0, 23.02], [-7.37, -0.5, 24.51], [-5.81, -2.4, 25.29], [-5.37, -1.23, 25.3], [-3.75, -2.53, 26.49], [-2.41, -1.2, 6.82], [-6.25, 0.9, 7.34], [-5.5, 1.9, 7.34], [-4.18, 0.13, 8.05], [-6.02, 1.5, 9.6], [-0.66, -0.28, 10.33], [-2.8, -3.13, 10.32], [-2.58, -1.07, 11.03], [-4.42, 0.31, 12.58], [-3.08, -1.48, 13.29], [-2.32, -0.48, 13.29], [-6.12, 1.58, 14.0], [-2.82, -0.89, 15.55], [-6.61, 1.17, 16.26], [-5.86, 2.17, 16.26], [-4.52, 0.38, 16.97], [-6.36, 1.76, 18.52], [-1.0, -0.03, 19.23], [-3.14, -2.88, 19.23], [-2.92, -0.82, 19.94], [-4.77, 0.55, 21.49], [-3.47, -1.2, 22.23], [-2.67, -0.25, 22.17], [-6.44, 1.87, 22.86], [-3.28, -0.71, 24.45], [-1.95, -2.29, 25.24], [-6.19, 2.37, 24.93], [-4.93, 0.94, 25.77], [-9.31, -5.05, 6.82], [-2.24, 0.9, 7.34], [-7.26, -5.8, 7.34], [-5.94, -7.57, 8.05], [-2.01, 1.5, 9.6], [-7.56, -4.13, 10.33], [-3.93, 0.72, 10.32], [-9.47, -4.92, 11.03], [-0.41, 0.31, 12.58], [-4.2, 2.37, 13.29], [-9.22, -4.33, 13.29], [-2.1, 1.58, 14.0], [-3.95, 2.96, 15.55], [-2.6, 1.17, 16.26], [-7.62, -5.53, 16.26], [-0.5, 0.38, 16.97], [-2.35, 1.76, 18.52], [-7.9, -3.88, 19.23], [-4.27, 0.97, 19.23], [-4.04, 3.03, 19.94], [-0.72, 0.54, 21.49], [-4.49, 2.61, 22.15], [-9.52, -4.09, 22.2], [-8.16, -5.9, 22.91], [-9.94, -4.53, 24.41], [-2.87, 1.29, 25.24], [-7.88, -5.43, 25.1], [-0.71, 0.37, 25.8], [-5.3, -5.05, 6.82], [-9.14, -2.95, 7.34], [-8.39, -1.95, 7.34], [-7.06, -3.72, 8.05], [-8.91, -2.35, 9.6], [-3.55, -4.13, 10.33], [-5.68, -6.98, 10.32], [-5.46, -4.92, 11.03], [-7.31, -3.54, 12.58], [-5.96, -5.33, 13.29], [-5.21, -4.33, 13.29], [-9.0, -2.27, 14.0], [-5.71, -4.74, 15.55], [-9.5, -2.68, 16.26], [-8.75, -1.68, 16.26], [-7.4, -3.47, 16.97], [-9.25, -2.09, 18.52], [-3.89, -3.88, 19.23], [-6.02, -6.73, 19.23], [-5.8, -4.67, 19.94], [-7.62, -3.28, 21.5], [-6.27, -5.09, 22.18], [-5.57, -4.07, 22.23], [-9.31, -2.03, 22.94], [-5.98, -4.47, 24.48], [-9.87, -2.51, 25.25], [-9.11, -1.54, 25.05], [-7.39, -3.64, 26.42], [-3.73, -2.46, 44.91], [-2.25, -0.59, 45.02], [-5.22, -4.34, 45.02], [-6.3, -0.54, 43.25], [-3.39, -3.74, 43.15], [-4.08, -1.18, 43.15], [-3.73, -2.46, 41.19], [-2.29, -0.54, 41.23], [-6.68, 0.75, 41.23], [-4.8, -5.67, 39.31], [-3.37, -3.74, 39.31], [-4.1, -1.17, 39.31], [-3.73, -2.46, 37.39], [-5.94, -1.82, 37.39], [-6.67, 0.75, 37.39], [-6.3, -0.53, 35.46], [-3.37, -3.74, 35.46], [-4.1, -1.17, 35.46], [-3.73, -2.46, 33.54], [-2.3, -0.54, 33.54], [-5.17, -4.38, 33.54], [-6.29, -0.52, 31.65], [-3.35, -3.74, 31.63], [-4.11, -1.17, 31.63], [-3.72, -2.46, 29.68], [-2.29, -0.53, 29.76], [-6.65, 0.74, 29.68], [-6.31, -0.59, 27.88], [-3.38, -3.8, 27.82], [-4.04, -1.18, 27.87], [-7.36, -3.74, 44.91], [-5.88, -1.87, 45.02], [-3.08, 2.07, 45.02], [-4.8, -5.67, 43.25], [-7.02, -5.03, 43.15], [-7.72, -2.46, 43.15], [-7.37, -3.74, 41.19], [-5.93, -1.82, 41.23], [-5.18, -4.39, 41.23], [-2.67, 0.75, 39.31], [-7.0, -5.03, 39.31], [-7.74, -2.46, 39.31], [-7.37, -3.74, 37.39], [-9.57, -3.1, 37.39], [-5.17, -4.38, 37.39], [-4.8, -5.67, 35.46], [-7.0, -5.03, 35.46], [-7.74, -2.46, 35.46], [-7.37, -3.74, 33.54], [-5.94, -1.82, 33.54], [-3.03, 2.04, 33.54], [-4.81, -5.68, 31.64], [-7.01, -5.04, 31.62], [-7.75, -2.46, 31.61], [-7.36, -3.75, 29.67], [-5.94, -1.82, 29.7], [-5.15, -4.38, 29.75], [-4.79, -5.63, 27.88], [-6.92, -4.97, 27.82], [-7.75, -2.43, 27.83], [-5.23, 2.67, 44.91], [-9.52, -3.16, 45.02], [-6.72, 0.79, 45.02], [-2.67, 0.75, 43.25], [-4.89, 1.39, 43.15], [-0.45, 0.11, 43.15], [-5.23, 2.68, 41.19], [-9.57, -3.1, 41.23], [-3.04, 2.03, 41.23], [-6.3, -0.53, 39.31], [-4.87, 1.39, 39.31], [-0.46, 0.11, 39.31], [-5.24, 2.68, 37.39], [-2.3, -0.54, 37.39], [-3.03, 2.04, 37.39], [-2.67, 0.75, 35.46], [-4.87, 1.39, 35.46], [-0.46, 0.11, 35.46], [-5.24, 2.68, 33.54], [-9.57, -3.1, 33.54], [-6.67, 0.75, 33.54], [-2.66, 0.75, 31.66], [-4.87, 1.39, 31.6], [-0.46, 0.11, 31.62], [-5.26, 2.68, 29.6], [-9.61, -3.12, 29.67], [-3.05, 2.04, 29.69], [-2.7, 0.74, 27.93], [-4.86, 1.27, 27.73], [-0.59, 0.16, 27.74]], "relaxed_positions_A": [[-6.42, -1.2, 6.82], [-5.12, -2.95, 7.34], [-4.37, -1.95, 7.34], [-3.05, -3.72, 8.05], [-4.89, -2.35, 9.6], [-4.68, -0.28, 10.33], [-6.81, -3.13, 10.32], [-6.59, -1.07, 11.03], [-3.3, -3.54, 12.58], [-7.09, -1.48, 13.29], [-6.34, -0.48, 13.29], [-4.99, -2.27, 14.0], [-6.84, -0.89, 15.55], [-5.49, -2.68, 16.26], [-4.74, -1.68, 16.26], [-3.39, -3.47, 16.97], [-5.24, -2.09, 18.52], [-5.02, -0.03, 19.23], [-7.15, -2.88, 19.23], [-6.93, -0.82, 19.94], [-3.66, -3.27, 21.51], [-7.42, -1.21, 22.19], [-6.7, -0.19, 22.22], [-5.39, -2.0, 22.99], [-7.35, -0.51, 24.49], [-5.8, -2.42, 25.33], [-5.32, -1.26, 25.31], [-3.75, -2.54, 26.5], [-2.41, -1.2, 6.82], [-6.25, 0.9, 7.34], [-5.5, 1.9, 7.34], [-4.18, 0.13, 8.05], [-6.02, 1.5, 9.6], [-0.66, -0.28, 10.33], [-2.8, -3.13, 10.32], [-2.58, -1.07, 11.03], [-4.42, 0.31, 12.58], [-3.08, -1.48, 13.29], [-2.32, -0.48, 13.29], [-6.12, 1.58, 14.0], [-2.82, -0.89, 15.55], [-6.61, 1.17, 16.26], [-5.86, 2.17, 16.26], [-4.52, 0.38, 16.97], [-6.36, 1.76, 18.52], [-1.0, -0.03, 19.23], [-3.14, -2.88, 19.23], [-2.92, -0.82, 19.94], [-4.77, 0.56, 21.49], [-3.45, -1.21, 22.23], [-2.67, -0.24, 22.19], [-6.45, 1.86, 22.87], [-3.24, -0.69, 24.45], [-1.91, -2.34, 25.31], [-6.21, 2.39, 25.01], [-4.91, 0.9, 25.76], [-9.31, -5.05, 6.82], [-2.24, 0.9, 7.34], [-7.26, -5.8, 7.34], [-5.94, -7.57, 8.05], [-2.01, 1.5, 9.6], [-7.56, -4.13, 10.33], [-3.93, 0.72, 10.32], [-9.47, -4.92, 11.03], [-0.41, 0.31, 12.58], [-4.2, 2.37, 13.29], [-9.22, -4.33, 13.29], [-2.1, 1.58, 14.0], [-3.95, 2.96, 15.55], [-2.6, 1.17, 16.26], [-7.62, -5.53, 16.26], [-0.5, 0.38, 16.97], [-2.35, 1.76, 18.52], [-7.9, -3.88, 19.23], [-4.27, 0.97, 19.23], [-4.04, 3.03, 19.94], [-0.73, 0.55, 21.49], [-4.5, 2.61, 22.17], [-9.52, -4.09, 22.2], [-8.17, -5.9, 22.89], [-9.96, -4.52, 24.42], [-2.89, 1.32, 25.25], [-7.85, -5.43, 25.14], [-0.71, 0.41, 25.8], [-5.3, -5.05, 6.82], [-9.14, -2.95, 7.34], [-8.39, -1.95, 7.34], [-7.06, -3.72, 8.05], [-8.91, -2.35, 9.6], [-3.55, -4.13, 10.33], [-5.68, -6.98, 10.32], [-5.46, -4.92, 11.03], [-7.31, -3.54, 12.58], [-5.96, -5.33, 13.29], [-5.21, -4.33, 13.29], [-9.0, -2.27, 14.0], [-5.71, -4.74, 15.55], [-9.5, -2.68, 16.26], [-8.75, -1.68, 16.26], [-7.4, -3.47, 16.97], [-9.25, -2.09, 18.52], [-3.89, -3.88, 19.23], [-6.02, -6.73, 19.23], [-5.8, -4.67, 19.94], [-7.63, -3.28, 21.5], [-6.27, -5.09, 22.2], [-5.56, -4.07, 22.24], [-9.31, -2.03, 22.91], [-5.99, -4.47, 24.49], [-9.86, -2.5, 25.29], [-9.04, -1.58, 25.08], [-7.43, -3.61, 26.42], [-3.74, -2.46, 44.97], [-2.26, -0.59, 45.09], [-5.23, -4.35, 45.09], [-6.31, -0.54, 43.32], [-3.4, -3.74, 43.21], [-4.1, -1.18, 43.21], [-3.74, -2.46, 41.25], [-2.3, -0.54, 41.29], [-6.69, 0.75, 41.29], [-4.81, -5.67, 39.38], [-3.38, -3.75, 39.38], [-4.11, -1.18, 39.38], [-3.75, -2.46, 37.45], [-5.95, -1.82, 37.45], [-6.68, 0.75, 37.45], [-6.31, -0.54, 35.53], [-3.38, -3.75, 35.53], [-4.11, -1.18, 35.53], [-3.75, -2.46, 33.6], [-2.31, -0.54, 33.6], [-5.18, -4.38, 33.6], [-6.31, -0.53, 31.69], [-3.36, -3.74, 31.69], [-4.12, -1.17, 31.69], [-3.74, -2.46, 29.73], [-2.29, -0.53, 29.79], [-6.66, 0.74, 29.72], [-6.33, -0.59, 27.92], [-3.4, -3.81, 27.87], [-4.07, -1.18, 27.92], [-7.38, -3.75, 44.97], [-5.9, -1.88, 45.09], [-3.09, 2.07, 45.09], [-4.81, -5.67, 43.32], [-7.03, -5.03, 43.21], [-7.73, -2.46, 43.21], [-7.38, -3.74, 41.25], [-5.94, -1.82, 41.29], [-5.19, -4.39, 41.29], [-2.68, 0.75, 39.38], [-7.02, -5.03, 39.38], [-7.75, -2.46, 39.38], [-7.38, -3.74, 37.45], [-9.58, -3.1, 37.45], [-5.18, -4.38, 37.45], [-4.81, -5.67, 35.53], [-7.02, -5.03, 35.53], [-7.75, -2.46, 35.53], [-7.38, -3.74, 33.6], [-5.95, -1.82, 33.6], [-3.05, 2.03, 33.6], [-4.82, -5.68, 31.69], [-7.03, -5.04, 31.68], [-7.76, -2.46, 31.67], [-7.38, -3.74, 29.73], [-5.96, -1.81, 29.75], [-5.17, -4.38, 29.8], [-4.81, -5.64, 27.94], [-6.95, -4.97, 27.87], [-7.75, -2.41, 27.88], [-5.24, 2.67, 44.97], [-9.53, -3.16, 45.09], [-6.73, 0.79, 45.09], [-2.68, 0.75, 43.32], [-4.9, 1.39, 43.21], [-0.46, 0.11, 43.21], [-5.24, 2.67, 41.25], [-9.58, -3.11, 41.29], [-3.05, 2.03, 41.29], [-6.31, -0.54, 39.38], [-4.88, 1.39, 39.38], [-0.48, 0.11, 39.38], [-5.25, 2.67, 37.45], [-2.31, -0.54, 37.45], [-3.05, 2.03, 37.45], [-2.68, 0.75, 35.53], [-4.88, 1.39, 35.53], [-0.48, 0.11, 35.53], [-5.25, 2.67, 33.6], [-9.58, -3.1, 33.6], [-6.68, 0.75, 33.6], [-2.68, 0.75, 31.7], [-4.89, 1.39, 31.66], [-0.47, 0.11, 31.68], [-5.26, 2.67, 29.66], [-9.62, -3.12, 29.73], [-3.06, 2.03, 29.74], [-2.71, 0.75, 27.96], [-4.86, 1.28, 27.78], [-0.57, 0.18, 27.79]], "largest_force_eV_per_A": 0.028}, "notes_on_the_results": {"warnings": ["The crystals have begun to react or mix, and the values include that. These atoms have lost at least half of their shortest bonds to their own crystal, and are bonded to the other: 1 Li of LiC (from C to O)."]}, "run_times": ["structure search with the learned potential PET-MAD and D3 (202 atoms): 392 s on 16 vCPUs (Intel Xeon).", "r²SCAN+rVV10 potentials and edges of a bulk crystal in our DFT code (4 atoms): 5 s on 16 vCPUs (AMD EPYC).", "HSE06 band edges of a bulk crystal in our DFT code (4 atoms): 4 s on 16 vCPUs (AMD EPYC).", "r²SCAN+rVV10 potentials and edges of a bulk crystal in our DFT code (3 atoms): 14 s on 16 vCPUs (AMD EPYC).", "HSE06 band edges of a bulk crystal in our DFT code (3 atoms): 74 s on 16 vCPUs (AMD EPYC).", "r²SCAN+rVV10 relaxation of a slab in our DFT code, 3 runs (90 to 202 atoms): 2,196 to 5,364 s each on 16 vCPUs (Intel Xeon).", "r²SCAN+rVV10 single point of a slab in our DFT code, 2 runs (90 to 202 atoms): 463 to 1,245 s each on 16 vCPUs (Intel Xeon).", "r²SCAN+rVV10 relaxation of a slab in our DFT code (112 atoms): 48 s on 16 vCPUs (Intel Xeon).", "r²SCAN+rVV10 single point of a slab in our DFT code (112 atoms): 53 s on 16 vCPUs (Intel Xeon)."]}